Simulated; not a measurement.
{"material": "amorphous Y₄₃Si₃₈Al₁₉ oxynitride with 10% N", "family": "silicate, aluminate and oxynitride glasses", "design": {"Al": 19, "Mg": 0, "Sr": 0, "La": 0, "Y": 43, "Sc": 0, "Ta": 0, "Ti": 0, "nitrogen": 10}, "nominal_atomic_percent": {"Y": 16.48, "Si": 14.56, "Al": 7.28, "O": 55.51, "N": 6.17}, "method": "One small cell of this glass, which a learned potential quenched from the melt. r²SCAN in the DFT code relaxed the atoms without spin, in a cell whose volume the potential had set, and HSE06 was run on the result. A gap lies between a cell's highest filled and lowest empty levels at Γ, so tail and defect states count. The formation energy is from the elements' crystals and O₂ and N₂ molecules, with no correction. The quench is many orders of magnitude faster than any real melt's, and the glass has no hydrogen or pores, so a deposited film may be denser or lighter. This composition may crystallise, unmix or lose nitrogen when it is really melted.", "check_against_measurements": "None of these values has been checked against measurements.", "atoms_in_the_cell": {"Al": 5, "N": 5, "O": 45, "Si": 12, "Y": 14}, "shows_crystalline_order": false, "formation_energy_ev_per_atom": -3.182, "r2scan_gap_ev": 4.421, "hse06_gap_ev": 5.352, "relaxation": {"converged": true, "steps": 5, "energy_change_ev": -0.075, "largest_force_left_ev_per_angstrom": 0.049}, "structure_from_the_learned_potential": {"cubic_cell_side_angstrom": 10.235, "positions_angstrom": {"Al": [[4.177, 3.73, 1.209], [9.872, 6.687, 6.683], [4.609, 6.849, 5.436], [2.211, 8.933, 6.371], [7.572, 7.872, 9.109]], "N": [[8.492, 5.646, 2.073], [1.008, 5.514, 0.532], [4.504, 5.565, 0.832], [9.107, 7.475, 10.133], [9.901, 3.19, 1.341]], "O": [[7.169, 2.472, 8.549], [9.616, 8.3, 2.3], [8.901, 4.898, 9.665], [4.894, 3.747, 2.783], [4.827, 7.269, 3.733], [7.009, 9.552, 9.158], [1.316, 3.375, 9.175], [5.946, 0.405, 3.172], [2.469, 3.245, 1.326], [7.042, 7.867, 1.622], [2.087, 9.926, 4.9], [9.815, 0.375, 8.614], [1.953, 4.599, 3.478], [8.499, 0.692, 1.068], [6.695, 9.147, 6.329], [8.317, 7.536, 7.516], [0.372, 0.824, 2.588], [2.133, 8.542, 1.005], [4.996, 2.611, 0.095], [3.222, 0.359, 2.374], [3.359, 5.621, 5.578], [7.098, 4.533, 4.283], [1.837, 7.155, 3.798], [0.156, 2.781, 4.742], [0.713, 8.062, 6.27], [7.238, 3.533, 0.851], [9.307, 0.308, 5.367], [5.246, 3.334, 6.066], [8.396, 2.051, 3.354], [2.779, 2.694, 6.958], [3.715, 5.964, 8.456], [5.987, 4.648, 8.955], [4.906, 0.954, 7.173], [4.405, 9.73, 0.136], [1.882, 0.654, 0.099], [0.478, 6.216, 8.204], [3.935, 1.653, 4.767], [5.912, 7.212, 9.144], [8.823, 5.227, 6.406], [2.575, 9.7, 7.879], [6.212, 6.555, 6.133], [3.895, 8.296, 6.135], [0.848, 5.524, 5.683], [8.602, 7.456, 5.006], [7.906, 2.355, 5.857]], "Si": [[1.14, 3.8, 0.514], [4.968, 5.898, 9.462], [6.359, 3.201, 9.714], [9.347, 1.689, 2.025], [2.042, 5.745, 4.598], [9.102, 1.816, 4.882], [4.193, 2.137, 6.341], [8.652, 4.354, 0.958], [8.582, 7.285, 1.572], [10.067, 6.083, 9.676], [7.411, 7.71, 6.112], [2.972, 9.967, 0.892]], "Y": [[9.233, 4.853, 4.303], [6.421, 9.983, 1.174], [2.175, 4.818, 7.56], [4.801, 9.254, 8.127], [2.533, 6.541, 1.757], [7.018, 4.283, 6.847], [2.076, 2.164, 3.468], [6.086, 5.755, 2.697], [4.234, 9.67, 4.129], [0.158, 8.947, 4.257], [6.086, 2.515, 4.037], [7.933, 0.595, 7.511], [1.5, 1.297, 8.303], [0.025, 9.59, 0.388]]}}, "structure_relaxed_by_dft": {"cubic_cell_side_angstrom": 10.235, "positions_angstrom": {"Al": [[4.168, 3.723, 1.195], [9.876, 6.682, 6.681], [4.616, 6.862, 5.432], [2.215, 8.926, 6.393], [7.571, 7.861, 9.091]], "N": [[8.468, 5.66, 2.072], [0.987, 5.509, 0.546], [4.494, 5.552, 0.816], [9.097, 7.473, 10.132], [9.884, 3.199, 1.345]], "O": [[7.178, 2.453, 8.561], [9.617, 8.304, 2.293], [8.9, 4.893, 9.657], [4.888, 3.73, 2.768], [4.814, 7.278, 3.722], [7.012, 9.543, 9.142], [1.312, 3.374, 9.182], [5.927, 0.426, 3.141], [2.448, 3.239, 1.332], [7.039, 7.887, 1.634], [2.08, 9.937, 4.94], [9.829, 0.359, 8.616], [1.992, 4.605, 3.478], [8.508, 0.698, 1.087], [6.712, 9.151, 6.276], [8.316, 7.54, 7.499], [0.382, 0.848, 2.593], [2.118, 8.557, 1.032], [4.996, 2.612, 0.075], [3.197, 0.366, 2.389], [3.36, 5.644, 5.573], [7.1, 4.518, 4.281], [1.825, 7.156, 3.801], [0.16, 2.781, 4.748], [0.702, 8.08, 6.287], [7.219, 3.563, 0.849], [9.341, 0.315, 5.405], [5.237, 3.328, 6.062], [8.391, 2.029, 3.374], [2.782, 2.68, 6.958], [3.727, 5.952, 8.427], [5.996, 4.646, 8.934], [4.9, 0.934, 7.135], [4.395, 9.714, 0.165], [1.877, 0.644, 0.101], [0.483, 6.213, 8.212], [3.932, 1.662, 4.755], [5.913, 7.2, 9.149], [8.828, 5.215, 6.407], [2.591, 9.676, 7.91], [6.226, 6.556, 6.113], [3.906, 8.312, 6.135], [0.857, 5.528, 5.679], [8.626, 7.439, 5.008], [7.919, 2.341, 5.879]], "Si": [[1.127, 3.797, 0.518], [4.968, 5.886, 9.45], [6.361, 3.211, 9.703], [9.344, 1.699, 2.046], [2.047, 5.753, 4.598], [9.109, 1.811, 4.898], [4.186, 2.135, 6.331], [8.643, 4.371, 0.958], [8.57, 7.301, 1.573], [10.059, 6.085, 9.677], [7.42, 7.712, 6.095], [2.964, 9.971, 0.911]], "Y": [[9.227, 4.864, 4.303], [6.431, 9.99, 1.177], [2.18, 4.807, 7.551], [4.783, 9.254, 8.126], [2.532, 6.546, 1.753], [7.024, 4.268, 6.838], [2.078, 2.18, 3.474], [6.074, 5.749, 2.681], [4.242, 9.684, 4.146], [0.182, 8.948, 4.261], [6.075, 2.513, 4.035], [7.952, 0.574, 7.508], [1.517, 1.285, 8.31], [0.024, 9.598, 0.386]]}}, "run_times": ["a learned potential's quench at 7 K/ps in LAMMPS, 4 melts to a run, 4 runs (397 to 402 atoms): 4,214 to 4,587 s each on 4 vCPUs (AMD EPYC).", "a learned potential's quench of 6 small cells in LAMMPS (81 atoms): 195 s on 4 vCPUs (AMD EPYC).", "r²SCAN relaxation, 6 runs (78 to 81 atoms): 33 to 79 s each on 16 vCPUs (Intel Xeon).", "r²SCAN single point, 6 runs (78 to 81 atoms): 9 to 16 s each on 16 vCPUs (Intel Xeon).", "HSE06 single point, 6 runs (78 to 81 atoms): 19 to 38 s each on 16 vCPUs (Intel Xeon)."]}